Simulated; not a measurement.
{"formula": "La4MnGa12", "space_group": "Im-3m", "property": "Bader charges", "method": {"name": "r²SCAN, with Bader's analysis of the density", "program": "our DFT code", "known_error": "In our tests on over 100 crystals, our DFT code's and VASP's mean charges of an element differed by 0.01 e in the median, and by about 0.3 e at most, in perchlorates, where our DFT code's match a calculation with all the electrons."}, "notes": ["Sites are numbered by element in the order of the structure's list, and are given only where an element's atoms differ by 0.05 e or more.", "A Bader charge is not an oxidation state: in a salt it's usually smaller, and in an alloy it also counts how the atoms share the space.", "Our own script averages the atoms' charges, and gives any maximum of the density on a bond between two like atoms of a non-metal or metalloid to those atoms.", "Electrons between the atoms, as in an electride, count as an atom's unless the density has a maximum there.", "The remaining notes are on the crystal's structure and ground state.", "r²SCAN can give a metal moments that are too large, or that the real one lacks, and can choose the wrong order."], "caution": "The crystal's structure or ground state is in some doubt; see the notes after the results.", "values": {"mean_charges_e": {"La": 1.32, "Mn": 0.39, "Ga": -0.47}, "charges_of_unlike_sites_e": {"Ga1": -0.43, "Ga2": -0.51}, "mean_basin_volumes_Å3": {"La": 22.0, "Mn": 16.7, "Ga": 21.0}}, "structure": {"cell": {"a": 8.936}, "sites": [["La", "8c", 0.25, 0.25, 0.25], ["Mn", "2a", 0, 0, 0], ["Ga", "12d", 0.25, 0, 0.5], ["Ga", "12e", 0.3055, 0, 0]], "relaxed_in": "r²SCAN", "starting_structure": "a guess, made by putting other elements into a known structure and scaling its cell"}, "ground_state": {"method": "r²SCAN", "program": "our DFT code", "energy_above_hull_meV_per_atom": 101, "magnetic_order": "antiferromagnetic"}, "notes_on_the_results": {"notes": ["The remaining notes are on the crystal's structure and ground state.", "A non-collinear magnetic order, of which none was calculated, is likely to be lower."]}, "run_times": {"this_property": ["Our DFT code, r²SCAN single point with Bader charges (34 atoms, 144 k-points, spin-polarised): 1.9 min on 16 vCPUs (AMD EPYC)."]}}